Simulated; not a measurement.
{"property": "binding of a point defect to a dislocation", "host": "Nb", "host_structure": "bcc", "dislocation": "1/2⟨111⟩ 71° mixed dislocation", "burgers_vector": "1/2⟨111⟩, 2.83 Å long", "line": "⟨111⟩", "glide_plane": "{110}", "defect": "Ar in place of Nb", "series": ["Substitutes for Nb, and its vacancy, at the 1/2⟨111⟩ 71° mixed dislocation in Nb, by defect", "Ar in place of Nb at the dislocations of Nb, by dislocation", "Substitutional Ar at the 1/2⟨111⟩ 71° mixed dislocation in bcc elements, by host"], "definition": "The defect's energy in the perfect crystal less that at its best place found at the core, each over the same cell without it, so that a positive value means attraction. The defect is defined by the atoms added and removed, and may take any shape.", "cell": "A periodic cell of 414 atoms, 8.5 Å long along the line, has two straight dislocations of opposite sign. Each lies 19 Å from the nearest other, and the cell was strained to cancel its mean normal stresses across the line, which leaves shear stresses of up to 0.2 GPa. One dislocation takes the defect.", "method": "Plane-wave PAW DFT in our DFT code, at 0 K, with no vibrations or spin–orbit coupling. Every run has a cutoff of 330 eV (the middle of its fade, and below the program's default for many elements) and Gaussian smearing of 0.25 eV. PBEsol relaxed the structures, at its own lattice. The values in r²SCAN and RPBE are single points on those, scaled to each one's own volume. Each supercell's energy follows our DFT code's search for lower electronic states, magnetic ones included. The reference is a perfect supercell of 216 atoms with the same length along the line. Forces are under 0.02 eV/Å, with the atoms over 11 Å across the line from the defect held, on a 1×1×2 k-mesh that is shifted by a quarter step. Half-shifted meshes of 2×2×7 and 3×3×7 in the two cells, run from the same moments with no new search, change PBEsol's binding by +0.05 eV, which is added to each method's value. They also decide between places within 0.08 eV.", "search": "At the core the learned potential PET-MAD made 32 relaxations, from unlike sites and from random leaps. DFT relaxed 4 structures: the lowest of those and some sites picked for their strain or bonding. The perfect crystal was searched likewise, with 1 in DFT.", "known_errors": "This kind of calculation narrowly missed its check against measurements. r²SCAN gave 9 of 13 bindings within a factor of 1.5 (median error 18%), while H in Al, N in Fe, O in Ta and Ag in Al were 36 to 70% too weak. Differences between like cases had 13 of 16 signs right, but a median error of 53%, where 50% was allowed. That covers only the hosts Al, Fe, Ni, Cu, Ag, Ta and W. In a test with embedded-atom potentials, this cell bound a vacancy 14% more strongly in W and 15% more strongly in Fe than a cell over twice as wide. In 5 DFT repeats, a line at least half as long again changed the binding by 0.015 eV (3%) on average. In 11 random cases, a search twice as wide and from another seed changed none by over 0.03 eV (3%). On nine bindings in Al, Cu, Mo and W, eight of them in smaller cells, r²SCAN in VASP differed by 0.012 eV (2%) on average, and by at most 0.035 eV (9%). On 27 in Al, Nb and Ta it differed by 0.029 eV (4%) on average, and most for Fe, whose moments differed too: by 0.12 eV (14%) in Ta, and by 0.23 eV in Nb, where our DFT code found no binding. In 58 tests of r²SCAN, PBEsol and RPBE on small cells, these settings gave forces within 0.5% of those at 600 eV with the default cores.", "binding_energy_eV": {"PBEsol": 0.89, "r²SCAN": 0.89, "RPBE": 0.8}, "agreement": "All find attraction. They span 0.09 eV, or 10% of their mean size.", "by_place": {"about": "PBEsol's binding at each unlike place that it relaxed, on the relaxations' mesh, plus the finer meshes' change of the best place's binding. So the other rows can be 0.1 eV off.", "columns": ["x from the core's middle (Å)", "y", "the clean site's volume (% over the crystal's)", "nearest atoms", "binding (eV)"], "rows": [[1.1, -0.1, -4.1, "7 Nb at 2.53–3.07 Å", 0.89], [1.3, 1.9, 10.0, "7 Nb at 2.68–3.30 Å", 0.86], [14.3, 0.5, -0.1, "9 Nb at 2.62–3.24 Å", 0.02, "between the dislocations"]]}, "structures_in_PBEsol": {"about": "Of the main states. Atoms are given in Å from the guest, with z along the line, and at the core y normal to {110}. The crystal's nearest neighbours are 2.83 Å apart. A Löwdin charge depends on its basis, and suits only a comparison of the two places.", "clean_core": {"atoms_unlike_the_crystal's_by_common_neighbour_analysis_in_2.83_ang_of_line": {"other": 4}}, "at_the_core": {"ang_from_the_core's_middle": 1.1, "side": "the extra half-plane's (compressed)", "clean_site's_Voronoi_volume_percent_over_the_crystal's": -4.1, "nearest_atoms": "7 Nb at 2.53–3.07 Å", "ang_off_its_site": 0.63, "host_atoms_that_moved_over_0.3_bonds": 0, "Lowdin_charge_e": 0.52, "moment_added_to_the_cell_muB": 0.0, "atoms": ["Ar 0.00 0.00 0.00", "Nb 0.56 2.03 1.40", "Nb -2.18 -0.59 -1.20", "Nb 2.49 -0.33 0.55", "Nb 0.44 2.01 -1.64", "Nb 0.10 -0.60 2.64", "Nb -2.29 -0.63 1.65", "Nb 0.14 -0.61 -3.01", "Nb -1.03 -3.01 0.70", "Nb -2.74 1.96 0.07", "Nb 1.47 -2.81 -1.26", "Nb 2.56 -0.30 -2.30", "Nb 1.51 -2.88 1.59", "Nb -1.08 -3.02 -2.15", "Nb 3.36 2.10 -0.50", "Nb 2.50 -0.31 3.39"]}, "in_the_perfect_crystal": {"nearest_atoms": "9 Nb at 2.61–3.25 Å", "ang_off_its_site": 0.62, "host_atoms_that_moved_over_0.3_bonds": 0, "Lowdin_charge_e": 0.49, "moment_added_to_the_cell_muB": 0.0, "atoms": ["Ar 0.00 0.00 0.00", "Nb 2.50 -0.48 0.60", "Nb -1.67 1.92 0.60", "Nb -0.28 -0.48 2.56", "Nb 1.12 1.94 -1.38", "Nb 1.12 1.94 1.59", "Nb -0.27 -0.45 -3.14", "Nb 1.07 -2.77 -1.29", "Nb -1.60 -2.76 0.59", "Nb -2.95 -0.45 -1.30", "Nb 2.47 -0.45 -2.30", "Nb -1.64 1.92 -2.30", "Nb 1.10 -2.82 1.57", "Nb -3.00 -0.46 1.57", "Nb -1.62 -2.79 -2.26", "Nb 2.41 -0.45 3.42", "Nb -1.60 1.86 3.42", "Nb 3.76 1.87 -0.36", "Nb -0.27 4.19 -0.36"]}}, "run_times": ["PBEsol relaxation of the host alone in the dipole's cell, with a search for lower electronic states, in our DFT code (414 atoms): 89 s on one H100.", "a search of a defect's sites and shapes, with the learned potential PET-MAD, 2 runs (216 to 414 atoms): 65 to 170 s each on 16 vCPUs (AMD EPYC 9755, Intel Xeon).", "PBEsol relaxation of the defect in the dipole's cell, with a search for lower electronic states, in our DFT code, 4 runs (414 atoms): 85 to 92 s each on one H100.", "PBEsol single point of the host alone in the dipole's cell, on a finer mesh, in our DFT code (414 atoms): 35 s on one H100.", "PBEsol single point of the defect in the dipole's cell, on a finer mesh, in our DFT code, 2 runs (414 atoms): 33 to 34 s each on one H100.", "r²SCAN single point of the defect in the dipole's cell, with a search for lower electronic states, in our DFT code (414 atoms): 134 s on one H100.", "r²SCAN single point of the host alone in the dipole's cell, with a search for lower electronic states, in our DFT code (414 atoms): 125 s on one H100.", "RPBE single point of the defect in the dipole's cell, with a search for lower electronic states, in our DFT code (414 atoms): 73 s on one H100.", "RPBE single point of the host alone in the dipole's cell, with a search for lower electronic states, in our DFT code (414 atoms): 71 s on one H100.", "PBEsol relaxation of the host alone in the perfect supercell, with a search for lower electronic states, in our DFT code (216 atoms): 707 s on 16 vCPUs (AMD EPYC).", "PBEsol relaxation of the defect in the perfect supercell, with a search for lower electronic states, in our DFT code (216 atoms): 29 s on one H100.", "PBEsol single point of the host alone in the perfect supercell, on a finer mesh, in our DFT code (216 atoms): 22 s on one H200.", "PBEsol single point of the defect in the perfect supercell, on a finer mesh, in our DFT code (216 atoms): 22 s on one H100.", "r²SCAN single point of the defect in the perfect supercell, with a search for lower electronic states, in our DFT code (216 atoms): 41 s on one H100.", "r²SCAN single point of the host alone in the perfect supercell, with a search for lower electronic states, in our DFT code (216 atoms): 1,597 s on 16 vCPUs (AMD EPYC).", "RPBE single point of the defect in the perfect supercell, with a search for lower electronic states, in our DFT code (216 atoms): 25 s on one H100.", "RPBE single point of the host alone in the perfect supercell, with a search for lower electronic states, in our DFT code (216 atoms): 891 s on 16 vCPUs (AMD EPYC)."]}